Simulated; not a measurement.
{"formula": "LaWO4F", "space_group": "C2/m", "property": "effective masses", "method": {"name": "r²SCAN without spin–orbit coupling or phonons, as the bare bands' conductivity masses, averaged over each edge's carriers at 300 K", "program": "The DFT code and BoltzTraP2 26.3.1", "known_error": "We have no test on bands as narrow as its holes', whose masses depend strongly on the functional, and whose real carriers often hop as small polarons, while in our tests the electrons' masses of 12 semiconductors were 8% off HSE06's."}, "notes": ["A carrier's mass is the harmonic mean over directions.", "The distance to the next band is the least at one k-point, among the states within 0.1 eV of the edge.", "A density-of-states mass gives the effective density of states at 300 K, and can lie under the conductivity mass where a band isn't parabolic.", "Values are capped at 50 mₑ. A heavier mass is only rough, and the interpolation's noise can make it far too light.", "Coordinates of k are in the reciprocal axes of the conventional cell.", "The remaining notes are on the crystal's structure and ground state.", "In a wide-gap oxide of Ti, V, Nb, Ta, Mo or W, the gap in r²SCAN is typically 0 to 15% below the measured edge of absorption, by our tests."], "caution": "The crystal's structure or ground state is in some doubt; see the notes after the results.", "structure": {"cell": {"a": 9.993, "b": 7.692, "c": 7.184, "beta": 107.9}, "sites": [["La", "4i", 0.2053, 0, 0.1124], ["W", "4i", 0.3501, 0, 0.7254], ["F", "4i", 0.0139, 0, 0.826], ["O", "4i", 0.2674, 0, 0.4708], ["O", "4i", 0.4656, 0, 0.2216], ["O", "8j", 0.2039, 0.3187, 0.1583]], "relaxed_in": "r²SCAN", "starting_structure": "a guess, made by putting other elements into a known structure and scaling its cell"}, "values": {"electron_mass_mₑ": 1.5, "electron_masses_by_direction_mₑ": {"at 9° from a": 1.3, "along b": 1.5, "at 9° from the normal to the ab plane": 1.9}, "electron_density_of_states_mass_mₑ": 1.5, "effective_density_of_conduction_states_at_300_K_per_cm3": 4.5e+19, "conduction_bottom_at": "zone-boundary point k = (0, 0, 0.5)", "distance_to_the_next_conduction_band_eV": 0.24, "hole_mass_mₑ": 21, "hole_masses_by_direction_mₑ": {"at 15° from [101]": 13, "at 4° from [10−1]": 18, "along b": "over 50"}, "hole_density_of_states_mass_mₑ": 15, "effective_density_of_valence_states_at_300_K_per_cm3": 1.4e+21, "valence_top_at": "Γ", "distance_to_the_next_valence_band_eV": 0.1}, "ground_state": {"method": "r²SCAN", "program": "dft", "energy_above_hull_meV_per_atom": 39, "magnetic_order": "none"}, "notes_on_the_results": {"notes": ["Holes, whose edge lies at Γ: 12.7 mₑ at 15° from [101], 18.0 at 4° from [10−1] and 120 along b, with a harmonic mean of 21.0. Their density-of-states mass, with all bands and valleys, is 14.5 mₑ. At the edge's own wavevector, the next band lies 0.25 eV lower. Among the states within 0.1 eV of the edge, that vertical distance falls to about 0.10 eV.", "The remaining notes are on the crystal's structure and ground state.", "The crystal's relaxation moved far from the starting structure."]}, "run_times": {"this_property": ["r²SCAN single point with band energies, 4 runs (14 atoms, 45 k-points): from 9 s (bands at 70 k-points) to 20 s (bands at 320 k-points) on 16 vCPUs (AMD EPYC), summing to 62 s.", "r²SCAN single point with band energies (14 atoms, 45 k-points, bands at 5 k-points): 8 s on 4 vCPUs (AMD EPYC).", "BoltzTraP2, band interpolation and Boltzmann transport (14 atoms, 8 bands, 226 irreducible k-points): 7 s on 4 vCPUs (AMD EPYC).", "Together these used 18 vCPU-minutes."]}}